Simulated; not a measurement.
{"material": "Fddd Ag₂SeO₄(011) on Fd-3m ZnFe₂O₄(110)", "family": "junctions of semiconductors and insulators", "design": {"substrate": "ZnFe2O4", "film": "Ag2SeO4", "fit": 1}, "method": "One abrupt interface between two stoichiometric slabs in vacuum, at 0 K, with the film strained to the substrate. Indices are on the axes of each space group's standard setting. Each crystal was relaxed beforehand in r²SCAN+rVV10 in VASP. The learned potential PET-MAD ranked its faces and endings, and with D3 chose the arrangement, and but for magnetic metals and some other magnets set the film's thinning and inner displacements and each slab's far face, which DFT holds as they are. r²SCAN+rVV10 in our DFT code (PAW, 480 eV, dipole correction) relaxed up to 6 Å on each side of the interface, and the same atoms of each slab alone, for up to three pairs of endings. The values are those of the pair with the highest work of separation less the cost of its two cuts, which is the potential's less what the bare slabs gain in DFT. Band edges are those of the unstrained bulk crystals in HSE06, plus any spin–orbit shift from r²SCAN in VASP, lined up by the atoms' potentials in each slab's middle, and followed to the interface along any field there.", "check_against_measurements": {"summary": "The valence offsets were compared with published measurements on 103 pairs, whatever face was measured, and the conduction offsets on 40, many of them derived from measured gaps. They were 0.91 and 0.93 eV off (root mean square). Half of the valence offsets were within 0.38 eV, but 19 missed by over 1 eV, and the worst by 3.9 eV. Sorted afterwards, those with a face that is said to be made neutral by a partly filled plane, or with a warning of a field, did no better than predicting no change, and those with a gap of over 6 eV were about 1.2 eV off. The work and the dipole are unchecked. About a fifth of the library was added after this comparison: most of its magnets, ordered alloys and semimetals, every crystal of over 24 atoms, and those with Pr, Nd or a noble gas.", "properties": {"valence offset": {"bar": "missed, with a mean error in a change of 0.92 eV, against a bar of 0.35 and 1.76 for predicting no change", "least_change_taken_as_resolved": "0.95 eV"}, "conduction offset": {"bar": "missed, with a mean error in a change of 0.70 eV, against a bar of 0.35 and 1.42 for predicting no change", "least_change_taken_as_resolved": "0.95 eV"}}}, "known_limit": "Our DFT code often warns that a k-mesh, which is shifted off Γ, lacks the crystal's symmetry. For 107 bulk crystals with that warning, the HSE06 gaps were within 0.1 eV of VASP's. Its effect on the slabs is untested.", "warnings": ["HSE06 can miss a magnet's gap by over 1 eV. It makes those of iron(III)'s and chromium(III)'s oxides too wide, and those of manganese(II)'s compounds too narrow.", "Nothing tests how far the two crystals would react in time, or whether this interface could be grown. Other faces, endings or oxygen contents can give very different values."], "caution": "Some of these results are doubtful; see the notes after them.", "substrate": {"formula": "ZnFe2O4", "space_group": "Fd-3m", "lattice_lengths_A": [8.375, 8.375, 8.446], "face": "(110)", "cells_in_the_ending": 1, "outer_planes_before_relaxing": "FeO₂, Zn₂Fe₂O₄ at 1.6 Å, Fe₂O₄ at 3.1 Å (the cut goes through a plane of Fe₂O₄, and leaves it partly filled, with FeO₂)", "on_the_relaxed_bare_face": "each element's outermost atom lies at a depth of 0.0 Å for O, 0.2 Å for Fe and 1.4 Å for Zn", "space_group_note": "The group is that without the spins. The cell was relaxed in a magnetic order of lower symmetry.", "hse06_gap_eV": 2.89, "r2scan_rvv10_gap_without_spin_orbit_coupling_eV": 0.92, "spin_orbit_coupling_included": false, "bare_ionisation_energy_eV": 7.03, "bare_electron_affinity_eV": 4.15}, "film": {"formula": "Ag2SeO4", "space_group": "Fddd", "lattice_lengths_A": [5.957, 10.39, 12.924], "face": "(011)", "cells_in_the_ending": 1, "outer_planes_before_relaxing": "Ag₂O₂, Se₂O₂ at 1.4 Å, O₂ at 1.7 Å, Ag₂O₂ at 2.9 Å", "on_the_relaxed_bare_face": "each element's outermost atom lies at a depth of 0.0 Å for O, 0.5 Å for Ag and 1.3 Å for Se", "note": "The lattice lengths are the unstrained crystal's, and the bare levels the strained film's.", "hse06_gap_eV": 2.03, "r2scan_rvv10_gap_without_spin_orbit_coupling_eV": 0.72, "spin_orbit_coupling_included": true, "bare_ionisation_energy_eV": 7.1, "bare_electron_affinity_eV": 5.07}, "fit": "1 cell of Ag₂SeO₄(011) on 1 of ZnFe₂O₄(110), with [100] along [1-10], in 50.0 Å² and 196 atoms; the film is strained by +1.9% and −0.6% in the plane and −1.1% along its normal", "values": {"valence_offset_eV": -0.55, "conduction_offset_eV": -1.41, "work_of_separation_J_per_m2": 1.11, "shortest_distance_across_A": 1.96, "interface_dipole_eV": -0.48, "alignment": "staggered (type II), with the lower conduction edge in Ag₂SeO₄ and the higher valence edge in ZnFe₂O₄"}, "standard_errors": {"valence_offset_eV": 0.2, "conduction_offset_eV": 0.2, "interface_dipole_eV": 0.2}, "definitions": {"valence_offset_eV": "The film's valence edge less the substrate's.", "conduction_offset_eV": "The film's conduction edge less the substrate's.", "work_of_separation_J_per_m2": "The energy to part the interface into two relaxed slabs, with the film still strained.", "shortest_distance_across_A": "The shortest distance between an atom of the substrate and one of the film.", "interface_dipole_eV": "How far joining raises the film's levels against the substrate's, from where a common vacuum level puts them.", "standard_errors": "Rough allowances for tied endings, a field in a slab, charge in r²SCAN's bands or a semimetal's gap on the k-mesh. They aren't statistical, and leave out the method's own error."}, "search": ["the learned potential PET-MAD, with D3's dispersion, relaxed 32 placings, and has a work of separation of 1.21 J/m² for this one", "ZnFe₂O₄ ends, before relaxing and in one cell of its face, in FeO₂, Zn₂Fe₂O₄ at 1.6 Å, Fe₂O₄ at 3.1 Å (the cut goes through a plane of Fe₂O₄, and leaves it partly filled, with FeO₂)", "Ag₂SeO₄ ends, before relaxing and in one cell of its face, in Ag₂O₂, Se₂O₂ at 1.4 Å, O₂ at 1.7 Å, Ag₂O₂ at 2.9 Å", "the potential has no spin, and was given Ga in place of Fe"], "other_endings": [], "bonding": "shortest distance across 1.96 Å (Se–O, the film's atom first); contacts within 1.17 times their covalent radii and 0.7 Å of both atoms' shortest: Se–O 2.0 per nm² at 1.96 Å, O–Fe 6.0 per nm² at 2.03–2.22 Å, O–Zn 2.0 per nm² at 2.06 Å, Ag–O 4.0 per nm² at 2.16–2.37 Å, Ag–Fe 2.0 per nm² at 2.64 Å, Ag–Zn 2.0 per nm² at 2.85 Å", "magnetism": ["bulk ZnFe₂O₄ is antiferromagnetic, with 4.1 µB on Fe, which came lowest from 2 collinear starts in VASP's r²SCAN before it was relaxed, by 27 meV for each magnetic atom; longer and non-collinear orders weren't tried, and the real crystal's may differ", "in our DFT code's spheres, which differ from VASP's, its magnetic atoms nearest the interface have 3.7 µB on Fe, against 3.4 µB on Fe at the bare face; inside the slab they have 3.8 to 3.9 µB on Fe", "ZnFe₂O₄'s cells are counted as magnetic ones, and its slab's moments needn't cancel", "ZnFe₂O₄'s edges leave out spin–orbit coupling", "with spins started as in the bulk, the joined cell has 0.0 µB, and its parts 0.0"], "moments_of_the_structures_atoms_bohr_magnetons": [0.3, 3.44, -0.18, 0.01, 0.01, -3.65, -3.65, 0.16, -0.04, -0.04, 0.16, -0.21, -0.14, 3.77, 3.81, -0.1, -0.07, -0.0, 0.0, -3.84, -3.84, 0.05, 0.15, 0.15, 0.05, -0.11, -0.12, 3.86, 3.85, -0.11, -0.11, -0.0, -0.0, -3.89, -3.89, 0.11, 0.1, 0.1, 0.11, -0.11, -0.11, 3.89, 3.89, -0.11, -0.11, -0.0, -0.0, -3.89, -3.89, 0.11, 0.11, 0.11, 0.11, -0.11, -0.11, 3.89, 3.89, -0.11, -0.11, 0.0, -0.0, -3.89, -3.89, 0.11, 0.11, 0.11, 0.11, -0.11, -0.11, 3.89, 3.89, -0.11, -0.11, -0.0, -0.0, -3.89, -3.89, 0.11, 0.1, 0.1, 0.11, -0.11, -0.11, 3.88, 3.88, -0.12, -0.12, -0.0, -0.0, -3.88, -3.87, 0.06, 0.14, 0.14, 0.06, -0.07, -0.11, 3.85, 3.76, -0.17, -0.15, 0.01, -0.0, -3.73, -3.73, 0.21, -0.05, -0.05, 0.2, -0.07, 3.69, 0.11, 0.0, 0.0, 0.0, 0.0, 0.0, 0.0, 0.0, 0.0, 0.0, 0.0, 0.0, 0.0, 0.0, 0.0, 0.0, 0.0, 0.0, 0.0, 0.0, 0.0, 0.0, 0.0, 0.0, 0.0, 0.0, 0.0, 0.0, 0.0, 0.0, 0.0, 0.0, 0.0, 0.0, 0.0, 0.0, 0.0, 0.0, 0.0, 0.0, 0.0, 0.0, 0.0, 0.0, 0.0, 0.0, 0.0, 0.0, 0.0, 0.0, 0.0, 0.0, 0.0, 0.0, 0.0, 0.0, -0.0, -0.0, -0.0, -0.0, 0.0, 0.0, -0.0, 0.0, 0.0, -0.0, 0.0, 0.0, -0.0, -0.0, 0.0, 0.0, 0.0, 0.01, -0.01, -0.01, 0.01, 0.0, -0.0, 0.07, -0.0, -0.06, 0.0, 0.01, 0.04], "structure": {"cell_A": [[5.922, 0.0, 0.0], [0.0, 8.446, 0.0], [0.0, 0.0, 60.48]], "symbols": "O Fe O Zn Zn Fe Fe O O O O O O Fe Fe O O Zn Zn Fe Fe O O O O O O Fe Fe O O Zn Zn Fe Fe O O O O O O Fe Fe O O Zn Zn Fe Fe O O O O O O Fe Fe O O Zn Zn Fe Fe O O O O O O Fe Fe O O Zn Zn Fe Fe O O O O O O Fe Fe O O Zn Zn Fe Fe O O O O O O Fe Fe O O Zn Zn Fe Fe O O O O O Fe O Ag Ag O O O O Se Se O O O O Ag Ag Ag Ag O O O O Se Se O O O O Ag Ag Ag Ag O O O O Se Se O O O O Ag Ag Ag Ag O O O O Se Se O O O O Ag Ag Ag Ag O O O O Se Se O O O O Ag Ag Ag Ag O O O O Se Se O O O O Ag Ag", "substrate_atoms": 112, "positions_from_the_learned_potential_A": [[1.48, 0.35, 6.79], [1.48, 2.04, 7.2], [1.48, 3.94, 7.15], [4.44, 1.29, 8.78], [1.48, 7.44, 8.16], [2.82, 4.34, 8.55], [0.14, 4.34, 8.54], [0.08, 2.31, 8.52], [5.89, 6.18, 8.46], [2.99, 6.18, 8.46], [2.89, 2.31, 8.52], [1.48, 4.08, 9.91], [4.44, 4.3, 9.63], [4.44, 6.4, 9.68], [1.48, 2.1, 9.98], [1.48, 0.14, 10.01], [4.44, 8.33, 10.0], [1.48, 5.4, 11.4], [4.44, 3.19, 11.32], [0.01, 8.41, 11.35], [2.95, 8.41, 11.35], [3.12, 6.45, 11.33], [2.86, 1.99, 11.37], [0.11, 1.99, 11.37], [5.76, 6.45, 11.33], [4.44, 8.36, 12.67], [1.48, 0.09, 12.67], [1.48, 2.11, 12.79], [4.44, 6.33, 12.79], [4.44, 4.31, 12.91], [1.48, 4.13, 12.91], [4.44, 1.06, 14.27], [1.48, 7.39, 14.27], [2.96, 4.22, 14.27], [5.92, 4.22, 14.27], [0.12, 2.2, 14.27], [5.8, 6.24, 14.27], [3.08, 6.24, 14.27], [2.84, 2.2, 14.27], [1.48, 4.13, 15.63], [4.44, 4.31, 15.63], [4.44, 6.33, 15.75], [1.48, 2.11, 15.75], [1.48, 0.09, 15.87], [4.44, 8.36, 15.87], [1.48, 5.28, 17.23], [4.44, 3.17, 17.23], [5.92, 8.45, 17.23], [2.96, 8.45, 17.23], [3.08, 6.42, 17.23], [2.84, 2.02, 17.23], [0.12, 2.02, 17.23], [5.8, 6.42, 17.23], [4.44, 8.36, 18.59], [1.48, 0.09, 18.59], [1.48, 2.11, 18.71], [4.44, 6.33, 18.71], [4.44, 4.31, 18.83], [1.48, 4.13, 18.83], [4.44, 1.06, 20.19], [1.48, 7.39, 20.19], [2.96, 4.22, 20.19], [5.92, 4.22, 20.19], [0.12, 2.2, 20.19], [5.8, 6.24, 20.19], [3.08, 6.24, 20.19], [2.84, 2.2, 20.19], [1.48, 4.13, 21.56], [4.44, 4.31, 21.56], [4.44, 6.33, 21.67], [1.48, 2.11, 21.67], [1.48, 0.09, 21.79], [4.44, 8.36, 21.79], [1.48, 5.28, 23.15], [4.44, 3.17, 23.15], [5.92, 8.45, 23.15], [2.96, 8.45, 23.15], [3.08, 6.42, 23.15], [2.84, 2.02, 23.15], [0.12, 2.02, 23.15], [5.8, 6.42, 23.15], [4.44, 8.36, 24.52], [1.48, 0.09, 24.52], [1.48, 2.11, 24.63], [4.44, 6.33, 24.63], [4.44, 4.31, 24.75], [1.48, 4.13, 24.75], [4.44, 1.14, 26.06], [1.48, 7.37, 26.09], [2.96, 4.21, 26.07], [5.92, 4.2, 26.07], [0.15, 2.24, 26.08], [5.8, 6.21, 26.07], [3.08, 6.21, 26.05], [2.8, 2.23, 26.1], [1.47, 4.14, 27.44], [4.43, 4.35, 27.41], [4.45, 6.33, 27.47], [1.45, 2.19, 27.68], [1.45, 0.07, 27.72], [4.46, 8.29, 27.55], [1.46, 5.33, 28.96], [4.42, 3.13, 28.98], [5.87, 0.09, 28.94], [3.01, 0.08, 28.84], [3.02, 6.5, 28.89], [2.89, 1.94, 28.92], [0.03, 1.97, 28.91], [5.77, 6.43, 29.0], [4.42, 8.28, 30.22], [4.32, 6.38, 30.26], [4.25, 4.48, 30.54], [2.91, 3.85, 53.17], [1.31, 8.09, 53.17], [4.82, 4.7, 53.69], [5.31, 0.48, 53.68], [3.31, 7.41, 52.62], [0.89, 3.18, 52.62], [5.85, 4.53, 52.41], [4.29, 0.3, 52.4], [0.91, 5.86, 52.27], [3.33, 1.64, 52.23], [5.15, 0.12, 50.98], [5.0, 4.37, 50.99], [1.23, 1.55, 50.9], [2.98, 5.77, 50.9], [5.87, 6.63, 49.86], [4.31, 2.41, 49.86], [1.92, 8.03, 49.72], [2.33, 3.8, 49.72], [0.43, 2.35, 48.53], [3.82, 6.57, 48.53], [2.87, 7.92, 48.36], [1.39, 3.69, 48.36], [3.82, 0.81, 48.2], [0.43, 5.04, 48.19], [2.32, 3.58, 46.99], [1.93, 7.81, 46.99], [4.33, 4.89, 46.9], [5.84, 0.67, 46.89], [2.88, 1.58, 45.82], [1.37, 5.81, 45.82], [4.89, 2.9, 45.73], [5.29, 7.12, 45.73], [3.39, 5.66, 44.52], [0.86, 1.44, 44.52], [5.83, 2.79, 44.36], [4.35, 7.0, 44.36], [0.86, 4.13, 44.19], [3.39, 8.35, 44.19], [5.28, 6.9, 42.98], [4.89, 2.68, 42.98], [1.37, 8.21, 42.9], [2.88, 3.99, 42.89], [5.84, 4.9, 41.81], [4.34, 0.68, 41.81], [1.93, 6.21, 41.72], [2.33, 1.98, 41.72], [0.43, 0.53, 40.52], [3.82, 4.76, 40.52], [2.87, 6.1, 40.35], [1.39, 1.87, 40.35], [3.82, 7.45, 40.19], [0.43, 3.22, 40.18], [2.32, 1.77, 38.98], [1.93, 5.99, 38.98], [4.33, 3.08, 38.89], [5.84, 7.3, 38.88], [2.88, 8.21, 37.81], [1.37, 3.99, 37.81], [4.89, 1.08, 37.72], [5.29, 5.3, 37.72], [3.39, 3.85, 36.51], [0.86, 8.07, 36.51], [5.83, 0.97, 36.35], [4.35, 5.19, 36.35], [0.86, 2.32, 36.18], [3.39, 6.54, 36.18], [5.3, 5.1, 34.99], [4.86, 0.92, 35.0], [1.4, 6.52, 34.79], [2.79, 2.36, 34.68], [0.07, 3.1, 33.93], [4.04, 7.41, 33.95], [1.8, 4.77, 33.31], [2.51, 0.5, 33.0], [0.24, 7.53, 32.77], [3.72, 3.34, 32.73], [2.86, 4.58, 31.95], [1.13, 0.31, 32.1], [3.4, 6.23, 32.0], [0.35, 1.75, 32.11], [1.45, 8.3, 30.51], [1.69, 4.34, 30.76], [4.0, 1.67, 31.33], [5.83, 5.23, 32.12]], "relaxed_positions_A": [[1.48, 0.35, 6.79], [1.48, 2.04, 7.2], [1.48, 3.94, 7.15], [4.44, 1.29, 8.78], [1.48, 7.44, 8.16], [2.82, 4.34, 8.55], [0.14, 4.34, 8.54], [0.08, 2.31, 8.52], [5.89, 6.18, 8.46], [2.99, 6.18, 8.46], [2.89, 2.31, 8.52], [1.48, 4.08, 9.91], [4.44, 4.3, 9.63], [4.44, 6.4, 9.68], [1.48, 2.1, 9.98], [1.48, 0.14, 10.01], [4.44, 8.33, 10.0], [1.48, 5.4, 11.4], [4.44, 3.19, 11.32], [0.01, 8.41, 11.35], [2.95, 8.41, 11.35], [3.12, 6.45, 11.33], [2.86, 1.99, 11.37], [0.11, 1.99, 11.37], [5.76, 6.45, 11.33], [4.44, 8.36, 12.67], [1.48, 0.09, 12.67], [1.48, 2.11, 12.79], [4.44, 6.33, 12.79], [4.44, 4.31, 12.91], [1.48, 4.13, 12.91], [4.44, 1.06, 14.27], [1.48, 7.39, 14.27], [2.96, 4.22, 14.27], [5.92, 4.22, 14.27], [0.12, 2.2, 14.27], [5.8, 6.24, 14.27], [3.08, 6.24, 14.27], [2.84, 2.2, 14.27], [1.48, 4.13, 15.63], [4.44, 4.31, 15.63], [4.44, 6.33, 15.75], [1.48, 2.11, 15.75], [1.48, 0.09, 15.87], [4.44, 8.36, 15.87], [1.48, 5.28, 17.23], [4.44, 3.17, 17.23], [5.92, 8.45, 17.23], [2.96, 8.45, 17.23], [3.08, 6.42, 17.23], [2.84, 2.02, 17.23], [0.12, 2.02, 17.23], [5.8, 6.42, 17.23], [4.44, 8.36, 18.59], [1.48, 0.09, 18.59], [1.48, 2.11, 18.71], [4.44, 6.33, 18.71], [4.44, 4.31, 18.83], [1.48, 4.13, 18.83], [4.44, 1.06, 20.19], [1.48, 7.39, 20.19], [2.96, 4.22, 20.19], [5.92, 4.22, 20.19], [0.12, 2.2, 20.19], [5.8, 6.24, 20.19], [3.08, 6.24, 20.19], [2.84, 2.2, 20.19], [1.48, 4.13, 21.56], [4.44, 4.31, 21.56], [4.44, 6.33, 21.67], [1.48, 2.11, 21.67], [1.48, 0.09, 21.79], [4.44, 8.36, 21.79], [1.48, 5.28, 23.15], [4.44, 3.17, 23.15], [5.92, 8.45, 23.15], [2.96, 8.45, 23.15], [3.08, 6.42, 23.15], [2.84, 2.02, 23.15], [0.12, 2.02, 23.15], [5.8, 6.42, 23.15], [4.44, 8.36, 24.52], [1.48, 0.09, 24.52], [1.48, 2.11, 24.63], [4.44, 6.33, 24.63], [4.44, 4.31, 24.75], [1.48, 4.13, 24.75], [4.44, 1.12, 26.07], [1.49, 7.4, 26.11], [2.96, 4.2, 26.1], [5.92, 4.2, 26.1], [0.13, 2.22, 26.1], [5.83, 6.24, 26.09], [3.07, 6.24, 26.08], [2.82, 2.21, 26.11], [1.48, 4.16, 27.48], [4.44, 4.34, 27.46], [4.46, 6.35, 27.5], [1.46, 2.2, 27.72], [1.45, 0.06, 27.72], [4.45, 8.34, 27.63], [1.48, 5.32, 29.03], [4.41, 3.21, 29.04], [5.88, 0.15, 29.0], [2.99, 0.12, 28.95], [3.02, 6.48, 28.95], [2.9, 1.99, 28.96], [0.02, 2.02, 28.96], [5.79, 6.38, 29.07], [4.44, 8.29, 30.32], [4.33, 6.39, 30.32], [4.2, 4.43, 30.61], [2.9, 3.84, 53.2], [1.3, 8.08, 53.21], [4.81, 4.69, 53.72], [5.3, 0.47, 53.72], [3.3, 7.4, 52.66], [0.88, 3.17, 52.66], [5.84, 4.52, 52.45], [4.28, 0.29, 52.44], [0.9, 5.84, 52.31], [3.32, 1.63, 52.27], [5.14, 0.11, 51.02], [4.99, 4.36, 51.02], [1.22, 1.54, 50.94], [2.97, 5.76, 50.94], [5.86, 6.61, 49.9], [4.3, 2.4, 49.9], [1.91, 8.02, 49.76], [2.32, 3.79, 49.76], [0.42, 2.33, 48.56], [3.81, 6.56, 48.57], [2.86, 7.91, 48.4], [1.38, 3.68, 48.4], [3.81, 0.8, 48.23], [0.42, 5.03, 48.23], [2.31, 3.57, 47.02], [1.92, 7.8, 47.02], [4.32, 4.88, 46.94], [5.83, 0.66, 46.93], [2.87, 1.57, 45.85], [1.36, 5.79, 45.85], [4.88, 2.88, 45.76], [5.28, 7.1, 45.76], [3.38, 5.65, 44.56], [0.85, 1.43, 44.56], [5.82, 2.78, 44.39], [4.34, 6.99, 44.39], [0.85, 4.12, 44.23], [3.38, 8.34, 44.22], [5.27, 6.88, 43.02], [4.88, 2.67, 43.02], [1.36, 8.2, 42.93], [2.87, 3.97, 42.93], [5.83, 4.89, 41.85], [4.33, 0.66, 41.85], [1.92, 6.2, 41.76], [2.32, 1.97, 41.76], [0.42, 0.52, 40.55], [3.81, 4.74, 40.56], [2.86, 6.09, 40.39], [1.38, 1.86, 40.39], [3.81, 7.43, 40.22], [0.42, 3.21, 40.22], [2.31, 1.75, 39.01], [1.92, 5.98, 39.01], [4.32, 3.07, 38.93], [5.83, 7.29, 38.92], [2.87, 8.2, 37.84], [1.36, 3.98, 37.84], [4.88, 1.07, 37.75], [5.28, 5.29, 37.75], [3.38, 3.84, 36.55], [0.85, 8.06, 36.55], [5.82, 0.96, 36.38], [4.34, 5.18, 36.38], [0.85, 2.3, 36.22], [3.38, 6.53, 36.21], [5.29, 5.08, 35.03], [4.85, 0.89, 35.04], [1.4, 6.52, 34.8], [2.78, 2.34, 34.72], [0.04, 3.07, 33.97], [4.07, 7.38, 33.97], [1.75, 4.73, 33.36], [2.52, 0.48, 33.06], [0.26, 7.52, 32.8], [3.71, 3.33, 32.81], [2.83, 4.55, 32.01], [1.15, 0.3, 32.14], [3.39, 6.18, 32.1], [0.37, 1.74, 32.14], [1.48, 8.31, 30.55], [1.65, 4.33, 30.82], [4.01, 1.66, 31.41], [5.8, 5.21, 32.17]], "largest_force_eV_per_A": 0.038}, "notes_on_the_results": {"warnings": ["The slab of ZnFe₂O₄ carries a field, by which its levels are put 0.14 eV higher at the interface than in its middle. The values are less sure for that.", "ZnFe₂O₄'s bare levels, and so the dipole, are those of its partly filled plane, and may be far from a real surface's. So may the line-up, where the crystals hardly bond.", "In r²SCAN's narrower gaps the two crystals' bands overlap, so charge that passes between them may make the offsets too small.", "The joined cell has rearranged, moving an atom of Ag in Ag₂SeO₄ by 1.3 Å, and another search could end elsewhere."]}, "run_times": ["structure search with the learned potential PET-MAD and D3 (196 atoms): 451 s on 16 vCPUs (Intel Xeon).", "r²SCAN+rVV10 potentials and edges of a bulk crystal in our DFT code, 2 runs (14 atoms): 7 to 14 s each on 16 vCPUs (AMD EPYC).", "HSE06 band edges of a bulk crystal in our DFT code, 2 runs (14 atoms): 20 to 39 s each on 16 vCPUs (AMD EPYC, Intel Xeon).", "r²SCAN+rVV10 relaxation of a slab in our DFT code, 3 runs (84 to 196 atoms): 92 to 2,936 s each on 16 vCPUs (Intel Xeon).", "r²SCAN+rVV10 single point of a slab in our DFT code (196 atoms): 696 s on 60 vCPUs (Intel Xeon).", "r²SCAN+rVV10 single point of a slab in our DFT code, 2 runs (84 to 112 atoms): 102 to 253 s each on 16 vCPUs (Intel Xeon)."]}